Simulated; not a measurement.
{"formula": "Mn4Co11Ga5", "space_group": "R-3m", "property": "pair of antisites", "of": {"defect": "Co and Mn on each other's sites", "charge": 0}, "method": {"name": "r²SCAN supercell, relaxed in a fixed cell", "program": "dft", "known_error": "It wasn't checked against measurement; in our tests larger cells changed it by up to 0.52 eV, and may change it by more where the two atoms aren't neighbours or leave their sites."}, "notes": ["Two nearby atoms of unlike elements, from among Co, Ga and Mn, were exchanged in an antiferromagnetic supercell of 160 atoms that repeats every 8.1 Å, and all atoms were relaxed in the fixed cell.", "An element's sites are numbered in the order in which the structure lists them.", "The remaining notes are on the crystal's structure and ground state.", "r²SCAN can give a metal moments that are too large, or that the real one lacks, and can choose the wrong order."], "caution": "The crystal's structure or ground state is in some doubt; see the notes after the results.", "values": {"energy_to_exchange_two_nearby_atoms_eV": -0.11}, "structure": {"cell": {"a": 4.027, "c": 49.417}, "sites": [["Mn", "6c", 0, 0, 0.2011], ["Mn", "6c", 0, 0, 0.3999], ["Co", "3a", 0, 0, 0], ["Co", "6c", 0, 0, 0.0488], ["Co", "6c", 0, 0, 0.1508], ["Co", "6c", 0, 0, 0.25], ["Co", "6c", 0, 0, 0.3488], ["Co", "6c", 0, 0, 0.4502], ["Ga", "3b", 0, 0, 0.5], ["Ga", "6c", 0, 0, 0.0996], ["Ga", "6c", 0, 0, 0.299]], "relaxed_in": "r²SCAN", "starting_structure": "a guess, made by putting other elements into another crystal's structure, and relaxing or resizing it with learned potentials"}, "ground_state": {"method": "r²SCAN", "program": "dft", "energy_above_hull_meV_per_atom": 0, "magnetic_order": "antiferromagnetic", "kind_of_order_is_decided_in_this_method": false}, "notes_on_the_results": {"notes": ["The cheapest pair is Co1–Mn2 (4.03 Å), whose exchange takes −0.11 eV. Since that is below zero, the crystal is lower with some atoms exchanged than in this order.", "The mean distance to the atoms that were nearest to each site goes from 2.44 to 2.50 Å with Mn on Co1's site (8 Co) and from 2.48 to 2.43 Å with Co on Mn2's site (8 Co).", "The exchanged atoms' moments: Mn +3.3 μB, against +3.1 on its own site; Co +2.2 μB, against +2.2 on its own site. Each is counted in a sphere whose size follows the atom's shortest bond, so part of a change can come from that. It has a net moment of 0.33 μB.", "A learned potential (PET-OMat) gave DFT its first guesses, and found no other low minimum by pushing the atoms around this pair, leaving aside any in which it goes back. Also relaxed: Co1–Mn1 (6.94 Å), 0.16 eV higher; Co5–Mn2 (2.52 Å), 0.29 eV higher; Co1–Ga3 (2.88 Å), 0.45 eV higher; Co5–Mn1 (6.22 Å), 0.55 eV higher; Ga3–Mn1 (4.84 Å), 0.58 eV higher; Co1–Ga2 (4.92 Å), 0.64 eV higher; Ga2–Mn1 (2.83 Å), 0.66 eV higher; Ga3–Mn2 (2.82 Å), 0.76 eV higher; Ga2–Mn2 (2.84 Å), 0.93 eV higher; Ga1–Mn1 (2.88 Å), 1.18 eV higher; Ga1–Mn2 (4.95 Å), 1.52 eV higher. That comparison is only on the relaxation's coarser k-points. Further pairs were relaxed only with that potential, which puts Co3–Mn2 (4.76 Å), Co4–Mn1 (2.42 Å), Co2–Mn1 (4.73 Å) and 18 more higher, though it can misrank them, but can't rule out Co3–Mn1 (2.50 Å), Co3–Mn1 (2.49 Å), Co6–Mn1 (2.45 Å) and Co6–Mn2 (2.49 Å).", "The remaining notes are on the crystal's structure and ground state.", "The magnetic order is undecided, since the lowest states are too close to rank with confidence."]}, "run_times": {"this_property": ["Choice of a supercell: 1 s on 16 vCPUs (AMD EPYC).", "The learned potential PET-OMat, relaxations of a supercell with an antisite pair (160 atoms, 37 defect positions): 62 s on 16 vCPUs (AMD EPYC).", "r²SCAN relaxation in a fixed cell, 13 runs (160 atoms, 16 k-points, spin-polarised): from 4.9 min (4 steps) to 17 min (5 steps) on 16 vCPUs, summing to 2.4 h.", "r²SCAN single point, 18 runs (spin-polarised): from 26 s (40 atoms, 64 k-points) to 27 min (160 atoms, 16 k-points) on 16 vCPUs, summing to 2.9 h.", "r²SCAN single point (160 atoms, 100 k-points, spin-polarised): 28 min on 32 vCPUs (Intel Xeon).", "Together these used 99 vCPU-hours.", "Its runs, timed or not, include those on the perfect crystal."]}}